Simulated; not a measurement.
{"film": "amorphous In–Ga oxide (In:Ga = 1:2)", "defect": "an added N₂ molecule", "series": "N₂ molecules in amorphous In–Ga oxide (In:Ga = 1:2), from site to site", "method": "Plane-wave PAW DFT in our DFT code, at the one k-point (¼, ¼, ¼) and at the film's own fixed lattice. r²SCAN found the structures, with the middle of a smooth cutoff at 330 eV in the searches and then at 540 eV. HSE06, DD-PBE0 and HISS are single points at those structures, at 510 eV. DD-PBE0 has 1/ε∞ = 0.284 of exact exchange, by the film's calculated ε∞, and HISS is a double range-separated hybrid. An even number of electrons was relaxed without spin, and then tested for a lower magnetic state in r²SCAN, but not in the hybrids. \"HSE06, relaxed\" is no single point, but has each structure converged again in HSE06. At each charge DFT relaxed starting structures about the site. Where a first round of those gave a form of the wanted sort, with an even number of electrons, a learned potential proposed more. The lowest form of that sort was taken, which needn't be the lowest in the cell. Where hops were searched, it then settled, step by step, into any lower minimum that it reaches with its charge kept, either over less than 0.2 eV or, if that minimum is no hop away, by a way no higher than its lowest hop. The film wasn't annealed about it. Only whole, neutral N₂ was searched. The first starts lay within about 3.5 Å of the chosen O, and were followed wherever they relaxed to. No dispersion correction was added, which would lower a molecule's energy in the film. Its turning and rattling are treated as harmonic vibrations, which is crude in a wide void. A hop moves the defect by over 1.5 Å, or changes which anions are bonded to each other. It keeps its charge all the way, and in r²SCAN has a barrier back of at least 0.15 eV. Ways on which the charge leaves for a band weren't aimed at, and don't count. A hop may only cross the void that it's in, and leaving that can take several times as much, so the lowest doesn't show how mobile it is. It starts beside its cell's widest void, so the barriers to leaving that are probably higher than those between narrower places. A hop's barrier is r²SCAN's highest saddle over the start, with no zero-point energy or correction for images. Where it has several, those within 0.1 eV of that one were tested too, and some lower ones, as where its prefactor is large. Its rate adds the waiting time over any of them that lengthens the wait by a quarter or more in some method. An untested one may still be the slowest. A rate is along that one way, and counts no time in any minimum but the start. A hop's end may fall further. A single hop may be undone, so these aren't the activation energies of diffusion. Climbing-image nudged elastic bands (NEBs) ran towards the likeliest neighbouring minima. A saddle was sought at each hump, and any that converged was relaxed down both sides, until saddles, or NEBs with no hump, joined the two ends, or a few rounds had run. The lowest hops found are given, with each sort of end in turn. Rates are from harmonic transition-state theory with quantum modes and no thermal expansion, times Skodje and Truhlar's tunnelling factor for a parabolic barrier. A prefactor is one saddle's rate divided by exp(−barrier/kT), so it includes the zero-point energy, which the barrier leaves out. Every method's rate has r²SCAN's prefactor, in which any other mode within 15 cm⁻¹ of zero counts as 15. The modes are the whole cell's, at the lower cutoff. Structures and charges are r²SCAN's. A way that was still unjoined after a few rounds of NEBs was dropped, unless those put it under every joined hop, in which case more were run. In, Ga and Zn count as bonded to O, F or N within 2.65, 2.35 and 2.5 Å, and to Cl within 0.35 more. Two anions are bonded within 2.1 Å, or 2.3 with Cl. A metal's count of O leaves out an added O₂. Its bond to O is broken or made if it passes that length by 0.15 Å on both sides.", "film's_making": "The film is modelled by 8 cubic, periodic and stoichiometric cells of 180 atoms, with no surface and no hydrogen of their own. A learned potential cooled each from a melt, at 10 K/ps from 1,900 to 700 K, at no pressure. r²SCAN relaxed the cells to zero pressure, though a cube keeps a shear stress of about 1 GPa, and aged them: it put a vacancy (neutral, and +2) or a proton at each O, or a hydride beside each metal atom, relaxed, undid that and relaxed again, and kept any form that was over 0.04 eV lower with no O–O or metal–metal bond. A wider search can still find lower ones. A sputtered or ALD film isn't made so, and its structure may differ.", "known_errors": "At 14 sites of seven such defects in two compositions, r²SCAN's search was repeated with about twice the starts and paths. Two, of F and Cl in an O's place, found lower starts and hadn't ended. Of the others' 14 lowest barriers, eight stayed within 0.05 eV, and six fell, by 3 to 23%, so a lower hop is often missed. Converged again in cells four times as large, in r²SCAN at the lower cutoff, 13 barriers moved by 0.06 eV (root mean square; 4% of their mean), and one of them by about 20%. Another, which moves 26 atoms, didn't converge there. At the same structures, 94 r²SCAN barriers, none of them O₂'s, differed in VASP by 0.05 eV (root mean square; 4% of their mean), and the oxide ion's by 9%. Against the RPA at the same structures, 131 barriers of F, Cl, N₂ and the oxide ion differed by 8% in r²SCAN, 4% in HSE06, 5% in DD-PBE0 and 14% in HISS (root mean squares, over their mean of 1.3 eV). These defects' prefactors weren't tested, and nor was the harmonic approximation.", "lab_check": "We know of no measured barrier or rate that is surely this defect's, so these values are unchecked.", "cell": {"atoms": "In24 Ga48 O108", "side_Å": 13.02, "film's_density_g/cm³": 5.82}, "site": "cell 1, site 105, an O that was chosen beside its cell's widest void", "charges": [{"charge": "0", "start": {"it_is": "an N₂ molecule", "bonds": ["N–N at 1.094 Å"], "its_anions": [{"atom": "N", "its_metals_(and_how_many_O_each_has)": "In at 2.56 Å (4 O)", "Bader_charge_e": -0.03}, {"atom": "N", "its_metals_(and_how_many_O_each_has)": "none", "Bader_charge_e": -0.09}]}, "search": "12 relaxations at neighbouring places, 17 NEBs and 14 saddles, some of which may be the same", "hops": [{"hop": "N₂ moves to another place", "its_move_Å": 2.67, "saddles_on_the_way": 3, "film's_change": {"furthest_move": "N by 3.02 Å", "move_over_0.5_Å": "2 N, 2 O and 1 In", "bonds_broken": "2 In–O", "bonds_made": "1 In–O"}, "saddle": {"its_unstable_mode_moves_most": "O", "bonds": ["O–N at 1.888 Å", "N–N at 1.123 Å"], "its_anions": [{"atom": "O", "its_metals_(and_how_many_O_each_has)": "Ga at 1.80 Å (4 O), Ga at 1.80 Å (5 O)", "Bader_charge_e": -1.16}, {"atom": "N", "its_metals_(and_how_many_O_each_has)": "In at 2.53 Å (5 O)", "Bader_charge_e": -0.02}, {"atom": "N", "its_metals_(and_how_many_O_each_has)": "Ga at 2.14 Å (5 O)", "Bader_charge_e": -0.25}], "moving_O's_metals": "Ga at 1.80 Å (4 O), Ga at 1.80 Å (5 O)", "atoms_within_3.5_Å_of_the_moving_O_xyz": "O 0.00 0.00 0.00; Ga -1.74 0.02 -0.46; Ga 1.19 -1.33 0.24; N 0.79 1.64 0.49; N 1.29 1.47 1.48; O -0.20 -2.46 -0.53; O -2.14 1.58 0.48; O 2.79 -0.25 0.83; O -1.93 0.39 -2.25; O -2.73 -1.41 0.03; O 2.33 -1.81 -1.19; O 1.53 -2.35 1.82; In -1.07 3.28 -0.05; O -0.36 2.78 -2.06", "imaginary_wavenumber_cm⁻¹": 98}, "end": {"it_is": "an N₂ molecule", "bonds": ["N–N at 1.099 Å"], "its_anions": [{"atom": "N", "its_metals_(and_how_many_O_each_has)": "Ga at 2.25 Å (5 O)", "Bader_charge_e": -0.06}, {"atom": "N", "its_metals_(and_how_many_O_each_has)": "In at 2.49 Å (5 O)", "Bader_charge_e": -0.09}]}, "end_over_the_start_eV": {"r²SCAN": 1.42, "HSE06": 1.46, "DD-PBE0": 1.46, "HISS": 1.45, "HSE06, relaxed": 1.46}, "barrier_eV": {"r²SCAN": 1.91, "HSE06": 1.99, "DD-PBE0": 2.0, "HISS": 2.04, "HSE06, relaxed": 1.98}, "barrier's_range_across_methods": {"eV": 0.13, "percent_of_their_mean": 7}, "zero-point_change_eV": 0.04, "rates": {"100 °C": {"prefactor_THz": 1.1, "log10_of_the_rate_per_second": {"r²SCAN": -13.7, "HSE06": -14.8, "DD-PBE0": -15.0, "HISS": -15.5, "HSE06, relaxed": -14.7}, "range_in_decades": 1.8}, "250 °C": {"prefactor_THz": 1.3, "log10_of_the_rate_per_second": {"r²SCAN": -6.3, "HSE06": -7.0, "DD-PBE0": -7.2, "HISS": -7.5, "HSE06, relaxed": -7.0}, "range_in_decades": 1.3}, "400 °C": {"prefactor_THz": 1.4, "log10_of_the_rate_per_second": {"r²SCAN": -2.1, "HSE06": -2.7, "DD-PBE0": -2.8, "HISS": -3.1, "HSE06, relaxed": -2.7}, "range_in_decades": 1.0}}}], "barriers_of_the_other_hops_that_were_found,_in_r²SCAN_at_the_lower_cutoff_eV": [2.13, 2.23, 3.4, 4.07]}], "note_on_the_runs": "A run of rough relaxations has up to four, with the time of all and the steps of the longest.", "run_times": ["rough r²SCAN relaxations of a search, in our DFT code, 3 runs (182 atoms): 1,901 to 2,496 s each on 4 vCPUs (Intel Xeon).", "rough r²SCAN bands, with their saddles and descents, in our DFT code, 17 runs (182 atoms): 151 to 3,121 s each on 4 vCPUs (AMD EPYC, Intel Xeon).", "r²SCAN saddle search and single point, in our DFT code (182 atoms): 410 s on 8 vCPUs (Intel Xeon).", "single points in HSE06, DD-PBE0, HISS, with the search for lower states, in our DFT code, 2 runs (182 atoms): 40 to 44 s each on one H100.", "HSE06 saddle search and single point, in our DFT code (182 atoms): 39 s on one H100.", "r²SCAN relaxation and single point, in our DFT code (182 atoms): 866 s on 8 vCPUs (Intel Xeon).", "HSE06 relaxation and single point, in our DFT code (182 atoms): 29 s on one H100.", "the whole cell's rough r²SCAN force constants, by finite differences, in our DFT code, 2 runs (182 atoms): 228 to 249 s each on one H100."]}